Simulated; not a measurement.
{"subject": "a clean grain boundary", "material": "IrAl (CsCl type)", "boundary": "Σ9 (114)[1-10] symmetric tilt boundary", "method": "Plane-wave PAW DFT in our DFT code, at 0 K, without vibrations or spin–orbit coupling. The cell is a periodic bicrystal of 68 atoms, with two equivalent boundaries about 12 Å apart. r²SCAN relaxed its atoms (to 0.01 eV/Å, from a shaken start in place of the program's test for saddles) and its third vector, with the other two held at r²SCAN's bulk lattice. The boundary's energy is the bicrystal's excess over the perfect crystal, on the same k-points in the plane. The work of separation is the energy to part one boundary into two faces in the same repeat, so it has no plastic work and no larger reconstruction. The faces are as the cut leaves them, and may keep part of the boundary. r²SCAN relaxed the faces on a coarser mesh, and their energy is on the bicrystal's. The values in PBEsol and RPBE are single points on r²SCAN's structures, scaled evenly to each method's own bulk volume. The bicrystal's mesh has 96 k-points, a Gaussian smearing of 0.15 eV is extrapolated to none, and the smooth cutoff's middle is 570 eV in r²SCAN, 450 eV in PBEsol and 450 eV in RPBE. The search for lower electronic states was on for these energies.", "search": "Potentials only proposed the structures. 1,304 trials, many with annealing, varied the grains' slide and the boundary's number of atoms, in repeats of up to 2 coincidence cells, at the crystal's own composition. Most ran on the learned potential NEP89, and the learned potential PET-MAD ranked the best. The first two searches, which were independent, ended on the same energy. r²SCAN relaxed 5 candidates, and this is the lowest that ended soundly, or the simplest within 0.003 J/m² plus 0.7% of it. The cut is the weakest that the potential found among 49 flat and wavy ones, with the two weakest compared in r²SCAN.", "lab_check": "Our energies of conducting compounds' boundaries have no lab check, as we found no usable measurement.", "our_tests": "These are of samples from all our crystals. Of 62 boundaries searched again, about three times as long and from other seeds, 4 fell by 3 to 5% in energy and no other by over 1%. In 30, grains 1.7 times as thick changed the energy by 1.3% on average (at most 6.5%), and the excess volume by 0.03 Å (10% of its mean). Relaxing 13 again, with no symmetry and the program's own tolerances and test for saddles, left 12 within 0.5%, while one grain of the other transformed. On six, VASP's r²SCAN was within 3% of our DFT code's in the work of separation, and in the energy within 4%, or 0.003 J/m² for a twin of 0.02.", "doubts": ["Its work of separation is an upper bound, as a larger repeat or a further search may find a weaker cut."], "geometry": {"relation": "The upper grain is the lower one turned by 180° about the boundary's normal.", "disorientation_deg": 38.9, "lower_grain's_directions": {"x": "[1-10]", "y": "[22-1]"}, "r²SCAN_lattice_constants_A": [2.994, 2.994, 2.994], "in_series": ["symmetric tilt about [1-10], at 38.9° (the tilt angle, which is 0° on (001))", "the misorientation of the (114) twin, on other planes through [1-10], at 0.0° (the plane's inclination to (114))"]}, "boundary_energy_J_m2": {"r²SCAN": 1.361, "PBEsol": 1.325, "RPBE": 1.142}, "work_of_separation_J_m2": {"r²SCAN": 4.03, "PBEsol": 4.24, "RPBE": 3.38}, "agreement": "The methods agree on the sign of the boundary's energy, and span 16% of r²SCAN's value. The methods agree on the sign of the work of separation, and span 21% of r²SCAN's value.", "r²SCAN_form": {"about": "A bond joins unlike atoms within 3.24 Å, so any between like atoms go uncounted. An atom is disturbed if its nearest shells, of twelve or more atoms, lie, as a root mean square, over a tenth of the shortest bond from their places in either grain. A hole's radius is the distance from its middle to the nearest nucleus. Counts are for one boundary.", "excess_volume_A3_per_A2": 0.48, "repeat_in_coincidence_cells": 1, "repeat's_area_A2": 38.0, "the_boundary's_plane_is": "no mirror or glide plane", "disturbed_atoms_per_nm2": 36.8, "net_bonds_missing_per_nm2": 15.8, "bonds_cut_in_separation_per_nm2": 28.9, "shortest_distances_A": {"bicrystal": {"Al–Al": 2.66, "Al–Ir": 2.45, "Ir–Ir": 2.68}, "bulk": {"Al–Al": 2.99, "Al–Ir": 2.59, "Ir–Ir": 2.99}}, "roomiest_hole's_radius_A": {"bicrystal": 2.15, "bulk": 1.67}}, "r²SCAN_sites": {"about": "The 12 most disturbed of the boundary's unlike sites, and then the bulk's.", "columns": ["element", "height_over_the_boundary_A", "in_each_repeat", "bonds", "shortest_bond_A", "mean_bond_A", "voronoi_volume_A3", "bader_charge_e"], "rows": [["Al", 0.09, 1, 7, 2.46, 2.53, 13.2, 2.24], ["Ir", 0.06, 1, 7, 2.45, 2.51, 13.5, -3.31], ["Ir", 0.56, 1, 6, 2.49, 2.7, 16.7, -1.58], ["Al", -0.1, 1, 8, 2.48, 2.85, 17.1, 2.08], ["Ir", -1.26, 1, 7, 2.52, 2.58, 14.2, -2.43], ["Al", -1.26, 1, 7, 2.54, 2.66, 14.7, 2.22], ["Al", 1.39, 1, 7, 2.53, 2.58, 14.1, 2.23], ["Ir", 1.42, 1, 7, 2.5, 2.58, 13.7, -2.18], ["Al", -1.85, 1, 6, 2.45, 2.61, 15.5, 2.19], ["Ir", 2.1, 1, 8, 2.51, 2.68, 14.6, -2.18], ["Ir", -1.95, 1, 8, 2.46, 2.65, 14.2, -2.39], ["Al", 1.95, 1, 8, 2.53, 2.61, 14.0, 2.29], ["Ir", "bulk", null, 8, 2.59, 2.59, 13.4, -2.33], ["Al", "bulk", null, 8, 2.59, 2.59, 13.4, 2.33]]}, "r²SCAN_other_forms": [{"repeat_in_coincidence_cells": 1, "boundary_energy_J_m2": 1.374, "excess_volume_A3_per_A2": 0.47}, {"repeat_in_coincidence_cells": 2, "boundary_energy_J_m2": 1.662, "excess_volume_A3_per_A2": 0.7}], "r²SCAN_structure": {"about": "The relaxed bicrystal, in Cartesian Å. One boundary lies at z = 12.48, and the other at about 0.", "cell": [[4.234, 0.0, 0.0], [0.0, 8.981, 0.0], [0.0, 0.0, 24.957]], "atoms": ["Ir 0.00 4.48 0.06", "Al 2.12 0.14 0.09", "Ir 2.12 6.67 0.56", "Al 2.12 4.08 1.39", "Ir 0.00 8.65 1.42", "Al 0.00 6.15 1.95", "Ir 2.12 1.64 2.10", "Al 2.12 8.08 2.74", "Ir 0.00 3.61 2.81", "Al 0.00 1.14 3.45", "Ir 2.12 5.62 3.45", "Al 2.12 3.10 4.18", "Ir 0.00 7.60 4.19", "Al 0.00 5.09 4.85", "Ir 2.12 0.59 4.92", "Al 2.12 7.08 5.59", "Ir 0.00 2.58 5.61", "Ir 2.12 4.59 6.26", "Al 0.00 0.08 6.32", "Ir 0.00 6.56 7.00", "Al 2.12 2.07 7.02", "Al 0.00 4.06 7.72", "Ir 2.12 8.55 7.72", "Al 2.12 6.03 8.41", "Ir 0.00 1.55 8.44", "Ir 2.12 3.53 9.09", "Al 0.00 8.02 9.17", "Ir 0.00 5.52 9.82", "Al 2.12 1.11 9.94", "Ir 2.12 7.47 10.52", "Al 0.00 2.96 10.63", "Al 2.12 4.94 11.21", "Ir 0.00 0.50 11.22", "Al 0.00 6.98 12.38", "Ir 0.00 4.50 12.54", "Al 2.12 8.84 12.57", "Ir 2.12 2.31 13.04", "Al 2.12 4.90 13.87", "Ir 0.00 0.33 13.90", "Al 0.00 2.83 14.43", "Ir 2.12 7.34 14.58", "Al 2.12 0.90 15.22", "Ir 0.00 5.37 15.28", "Al 0.00 7.84 15.93", "Ir 2.12 3.36 15.93", "Al 2.12 5.88 16.66", "Ir 0.00 1.38 16.67", "Al 0.00 3.89 17.33", "Ir 2.12 8.39 17.39", "Al 2.12 1.90 18.07", "Ir 0.00 6.40 18.09", "Ir 2.12 4.39 18.74", "Al 0.00 8.90 18.79", "Ir 0.00 2.42 19.48", "Al 2.12 6.92 19.50", "Al 0.00 4.92 20.20", "Ir 2.12 0.43 20.20", "Al 2.12 2.95 20.89", "Ir 0.00 7.43 20.92", "Ir 2.12 5.45 21.57", "Al 0.00 0.96 21.65", "Ir 0.00 3.46 22.30", "Al 2.12 7.87 22.42", "Ir 2.12 1.51 23.00", "Al 0.00 6.02 23.11", "Al 2.12 4.04 23.69", "Ir 0.00 8.48 23.70", "Al 0.00 2.00 24.86"]}, "run_times": ["search for the boundary's low forms, on the learned potential NEP89 (in LAMMPS) and the learned potential PET-MAD, 2 runs: 754 to 839 s each on 16 vCPUs (AMD EPYC).", "r²SCAN relaxation of the bulk, in our DFT code (2 atoms): 16 s on 16 vCPUs (AMD EPYC).", "r²SCAN relaxation of one form of the boundary, with single points of it and of the perfect crystal, in our DFT code, 4 runs (68 atoms): 222 to 336 s each on 16 vCPUs (AMD EPYC).", "r²SCAN relaxation of one form of the boundary, with single points of it and of the perfect crystal, in our DFT code (140 atoms): 441 s on 32 vCPUs (AMD EPYC).", "r²SCAN single points of the bicrystal and the perfect crystal, in our DFT code, 2 runs (68 atoms): 457 to 1,081 s each on 16 vCPUs (AMD EPYC).", "search for the weakest cut, on the learned potential PET-MAD (68 atoms): 59 s on 16 vCPUs (AMD EPYC).", "r²SCAN relaxation and single point of the cleaved cell, in our DFT code, 2 runs (68 atoms): 777 to 923 s each on 16 vCPUs (AMD EPYC).", "PBEsol relaxation of the bulk, in our DFT code (2 atoms): 14 s on 16 vCPUs (AMD EPYC).", "PBEsol single points of the bicrystal and the perfect crystal, in our DFT code (68 atoms): 167 s on 16 vCPUs (AMD EPYC).", "PBEsol single point of the cleaved cell, in our DFT code (68 atoms): 200 s on 16 vCPUs (AMD EPYC).", "RPBE relaxation of the bulk, in our DFT code (2 atoms): 12 s on 16 vCPUs (AMD EPYC).", "RPBE single points of the bicrystal and the perfect crystal, in our DFT code (68 atoms): 263 s on 16 vCPUs (AMD EPYC).", "RPBE single point of the cleaved cell, in our DFT code (68 atoms): 248 s on 16 vCPUs (AMD EPYC).", "r²SCAN single points of the bicrystal and the perfect crystal, in our DFT code (140 atoms): 1,709 s on 32 vCPUs (AMD EPYC)."]}